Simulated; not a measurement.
{"series": "Wet etching by F⁻, with 4 further water molecules: MO₂(OH)–OMO₂OH", "what_changes": "the element M", "about": "These values are gathered from the members' own records, and the series may have further members that aren't given here. A pair of members is compared in the methods that have both. The methods disagree on it if two put it in opposite orders, each by more than any stated margin, and it's otherwise too close to tell if one is within that margin. Signs are counted likewise. A percentage is null where the mean size is within the margin. Agreement between methods doesn't show that they're right.", "quantities": [{"quantity": "the free-energy barrier at 25 °C, in kJ/mol, as the largest rise from the separate reactants, their complex or an intermediate", "methods_and_checks": ["Each cluster is a free molecule, whose name gives the bond that breaks after a dash, or as atoms 1 and 2 of its SMILES, and one step's rate isn't a film's etch rate. The functionals' values are def2-TZVPD single points by PySCF 2.15.1, in SMD water unless another continuum is named, on B3LYP-D4's structures, which a learned potential proposed, and with B3LYP-D4's vibrations. Any CCSD(T) is Psi4 1.11's DLPNO, with MP2's correction to the basis limit and ωB97M-V's solvation. The separate reactants are the cluster alone, and the etchant with its waters, each at 1 mol/L but for water, which is pure. Every method's barrier is along the path whose top is the lowest found by ωB97M-V, though it may start from a minimum beside that path, and every method's highest free energy is on that same path, which needn't be the lowest by the other methods. These calculations missed their check against measurements. ωB97M-V's barriers are 13 kJ/mol (17%) off on average for molecules in water, and order 49 of 53 clearly different pairs rightly, but its differences are about as far off as the measured ones are large. Against films' etch rates it's 27 kJ/mol (30%) off for Si, Ge and their compounds, and 44 (54%) too low for metals' oxides. It orders only 24 of 35 clear pairs of films rightly, and wrongly makes nitride faster than silica in dilute HF, and Ge slower than Si in H₂O₂.", "A metal starts with at most four neighbours here, fewer than it has in many solids, and so may react far more easily than its film. Its levels include its uptake of water, which is taken to be fast, so they aren't like for like with a nonmetal's. It can take up only the case's own few waters, which it shares with any second metal, so it may still have too few."], "members": [{"member": "MoO₂(OH)–OMoO₂OH", "note": "Binding first.", "ωB97M-V": 41.3, "PBE0-D3(BJ)": 27.7, "r²SCAN-D4": 28.5, "LC-ωPBE-D3(BJ)": 40.0, "ωB97M-V in C-PCM": 48.6}, {"member": "WO₂(OH)–OWO₂OH", "note": "Binding first.", "ωB97M-V": 42.3, "PBE0-D3(BJ)": 35.2, "r²SCAN-D4": 39.6, "LC-ωPBE-D3(BJ)": 39.7, "ωB97M-V in C-PCM": 56.8}], "agreement": {"margin": 4.0, "all methods": {"on_each_member's_sign": {"agree": 2, "disagree": 0}, "on_each_pair's_order": {"agree": 0, "disagree": 0, "too_close_to_tell": 1}}, "PBE0-D3(BJ) against ωB97M-V": {"on_each_member's_sign": {"agree": 2, "disagree": 0}, "on_each_pair's_order": {"agree": 0, "disagree": 0, "too_close_to_tell": 1}, "mean_difference": -10.3, "mean_absolute_difference_as_percent_of_the_mean_size": 24.8, "mean_absolute_difference_in_changes_between_members_as_percent_of_their_mean_size": null}, "r²SCAN-D4 against ωB97M-V": {"on_each_member's_sign": {"agree": 2, "disagree": 0}, "on_each_pair's_order": {"agree": 0, "disagree": 0, "too_close_to_tell": 1}, "mean_difference": -7.75, "mean_absolute_difference_as_percent_of_the_mean_size": 18.5, "mean_absolute_difference_in_changes_between_members_as_percent_of_their_mean_size": null}, "LC-ωPBE-D3(BJ) against ωB97M-V": {"on_each_member's_sign": {"agree": 2, "disagree": 0}, "on_each_pair's_order": {"agree": 0, "disagree": 0, "too_close_to_tell": 1}, "mean_difference": -1.95, "mean_absolute_difference_as_percent_of_the_mean_size": 4.7, "mean_absolute_difference_in_changes_between_members_as_percent_of_their_mean_size": null}, "ωB97M-V in C-PCM against ωB97M-V": {"on_each_member's_sign": {"agree": 2, "disagree": 0}, "on_each_pair's_order": {"agree": 0, "disagree": 0, "too_close_to_tell": 1}, "mean_difference": 10.9, "mean_absolute_difference_as_percent_of_the_mean_size": 26.1, "mean_absolute_difference_in_changes_between_members_as_percent_of_their_mean_size": null}}}, {"quantity": "the path's highest free energy above the separate reactants at 25 °C, in kJ/mol", "methods_and_checks": ["Each cluster is a free molecule, whose name gives the bond that breaks after a dash, or as atoms 1 and 2 of its SMILES, and one step's rate isn't a film's etch rate. The functionals' values are def2-TZVPD single points by PySCF 2.15.1, in SMD water unless another continuum is named, on B3LYP-D4's structures, which a learned potential proposed, and with B3LYP-D4's vibrations. Any CCSD(T) is Psi4 1.11's DLPNO, with MP2's correction to the basis limit and ωB97M-V's solvation. The separate reactants are the cluster alone, and the etchant with its waters, each at 1 mol/L but for water, which is pure. Every method's barrier is along the path whose top is the lowest found by ωB97M-V, though it may start from a minimum beside that path, and every method's highest free energy is on that same path, which needn't be the lowest by the other methods. These calculations missed their check against measurements. ωB97M-V's barriers are 13 kJ/mol (17%) off on average for molecules in water, and order 49 of 53 clearly different pairs rightly, but its differences are about as far off as the measured ones are large. Against films' etch rates it's 27 kJ/mol (30%) off for Si, Ge and their compounds, and 44 (54%) too low for metals' oxides. It orders only 24 of 35 clear pairs of films rightly, and wrongly makes nitride faster than silica in dilute HF, and Ge slower than Si in H₂O₂.", "A metal starts with at most four neighbours here, fewer than it has in many solids, and so may react far more easily than its film. Its levels include its uptake of water, which is taken to be fast, so they aren't like for like with a nonmetal's. It can take up only the case's own few waters, which it shares with any second metal, so it may still have too few."], "members": [{"member": "MoO₂(OH)–OMoO₂OH", "ωB97M-V": 6.2, "PBE0-D3(BJ)": -5.2, "r²SCAN-D4": -21.1, "LC-ωPBE-D3(BJ)": 10.0, "ωB97M-V in C-PCM": -24.1}, {"member": "WO₂(OH)–OWO₂OH", "ωB97M-V": -24.1, "PBE0-D3(BJ)": -22.8, "r²SCAN-D4": -45.0, "LC-ωPBE-D3(BJ)": -21.3, "ωB97M-V in C-PCM": -69.5}], "agreement": {"margin": 4.0, "all methods": {"on_each_member's_sign": {"agree": 1, "disagree": 1}, "on_each_pair's_order": {"agree": 1, "disagree": 0}}, "PBE0-D3(BJ) against ωB97M-V": {"on_each_member's_sign": {"agree": 1, "disagree": 1}, "on_each_pair's_order": {"agree": 1, "disagree": 0}, "mean_difference": -5.05, "mean_absolute_difference_as_percent_of_the_mean_size": 41.9, "mean_absolute_difference_in_changes_between_members_as_percent_of_their_mean_size": 41.9}, "r²SCAN-D4 against ωB97M-V": {"on_each_member's_sign": {"agree": 1, "disagree": 1}, "on_each_pair's_order": {"agree": 1, "disagree": 0}, "mean_difference": -24.1, "mean_absolute_difference_as_percent_of_the_mean_size": 159.1, "mean_absolute_difference_in_changes_between_members_as_percent_of_their_mean_size": 21.1}, "LC-ωPBE-D3(BJ) against ωB97M-V": {"on_each_member's_sign": {"agree": 2, "disagree": 0}, "on_each_pair's_order": {"agree": 1, "disagree": 0}, "mean_difference": 3.3, "mean_absolute_difference_as_percent_of_the_mean_size": 21.8, "mean_absolute_difference_in_changes_between_members_as_percent_of_their_mean_size": 3.3}, "ωB97M-V in C-PCM against ωB97M-V": {"on_each_member's_sign": {"agree": 1, "disagree": 1}, "on_each_pair's_order": {"agree": 1, "disagree": 0}, "mean_difference": -37.9, "mean_absolute_difference_as_percent_of_the_mean_size": 249.8, "mean_absolute_difference_in_changes_between_members_as_percent_of_their_mean_size": 49.8}}}]}